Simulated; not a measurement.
{"formula": "Sr5Au4Sn", "space_group": "P4/mmm", "property": "Bader charges", "method": {"name": "r²SCAN, with Bader's analysis of the density", "program": "our DFT code", "known_error": "In our tests on over 100 crystals, our DFT code's and VASP's mean charges of an element differed by 0.01 e in the median, and by about 0.3 e at most, in perchlorates, where our DFT code's match a calculation with all the electrons."}, "notes": ["A Bader charge is not an oxidation state: in a salt it's usually smaller, and in an alloy it also counts how the atoms share the space.", "Our own script averages the atoms' charges, and gives any maximum of the density on a bond between two like atoms of a non-metal or metalloid to those atoms.", "Electrons between the atoms, as in an electride, count as an atom's unless the density has a maximum there.", "The values leave out spin–orbit coupling."], "caution": "The crystal's structure or ground state is in some doubt; see the notes after the results.", "structure": {"cell": {"a": 3.817, "c": 19.637}, "sites": [["Sr", "1a", 0, 0, 0], ["Sr", "2g", 0, 0, 0.1934], ["Sr", "2g", 0, 0, 0.3877], ["Au", "2h", 0.5, 0.5, 0.0957], ["Au", "2h", 0.5, 0.5, 0.2887], ["Sn", "1d", 0.5, 0.5, 0.5]], "relaxed_in": "r²SCAN", "starting_structure": "a guess, made by putting other elements into a known structure and scaling its cell"}, "values": {"mean_charges_e": {"Sr": 1.35, "Au": -1.35, "Sn": -1.33}, "mean_basin_volumes_Å3": {"Sr": 19.8, "Au": 36.0, "Sn": 43.4}}, "ground_state": {"method": "r²SCAN", "program": "our DFT code", "energy_above_hull_meV_per_atom": 65, "magnetic_order": "none"}, "notes_on_the_results": {"notes": ["The remaining notes are on the crystal's structure and ground state.", "The crystal's relaxation moved far from the starting structure."]}, "run_times": {"this_property": ["Our DFT code, r²SCAN single point with Bader charges (10 atoms, 324 k-points): 17 s on 4 vCPUs (AMD EPYC)."]}}